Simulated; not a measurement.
{"formula": "Fr2KZrOF5", "space_group": "I4mm", "property": "orbital make-up of the electronic states", "method": {"name": "r²SCAN, with Löwdin's projections of the states", "program": "our DFT code", "known_error": "In our tests on 61 crystals, our DFT code and VASP agreed within 0.05 eV on a centre and 1 point on a share nine times in ten, but another choice of orbitals often changes a share by 10 to 60% of itself, and typically moves a centre by 0.1 eV, or by 0.3 for an early metal's d and 0.7 for a metal's p."}, "notes": ["Our DFT code projects the states on free atoms' orbitals, made orthogonal by Löwdin's method, and our own script averages over energy, so counts and shares are approximate.", "A shell's centre is the mean energy of the middle 80% of its filled states, over all its element's atoms, and its marks are the means around their 10% and 90% points. Its count includes its share of the bonds, so a formally empty shell has one too.", "What a shell has below the lowest energy that is counted, as in the 2s bands of N, O and F, is left out, so its count can be short.", "Energies are from the valence-band top, and states are counted down to −12 eV, or −17 for K 3p. A shell may have gaps between its marks, so its centre is a mean and needn't be a level. Weight in a distant band can pull a mark far out, and the centre too.", "The shares of the highest filled and the lowest empty state are means over any states that are degenerate with them. Those within 0.3 eV can differ, since a flatter band nearby can outweigh that state.", "The rest of the states lies in shells that aren't named, such as most elements' outer s, or in no orbital, as between the atoms. At the lowest empty state it is so large that the named shells are a poor description. Most metals' empty p shells aren't projected on, so their neighbours' counts and shares take in part of that weight.", "The values leave out spin–orbit coupling.", "The remaining notes are on the crystal's structure and ground state.", "Nearly all the compounds of Fr from which the hull is built are copies of like elements' compounds, so a missing competing phase is likelier than usual.", "The gap of a halide in r²SCAN is typically 25 to 35% too narrow, by our tests."], "structure": {"cell": {"a": 6.62, "c": 9.424}, "sites": [["Fr", "4b", 0, 0.5, 0], ["K", "2a", 0, 0, 0.2438], ["Zr", "2a", 0, 0, 0.7633], ["O", "2a", 0, 0, 0.9607], ["F", "2a", 0, 0, 0.5275], ["F", "8c", 0.2205, 0.2205, 0.7399]], "relaxed_in": "r²SCAN", "starting_structure": "a guess, made by putting other elements into another crystal's structure, with its cell estimated from like compounds, by learned potentials and a fit to DFT's volumes"}, "values": {"filled_shells": {"K 3p": {"electrons_per_atom": 6.0, "centre_eV": -11.12, "lower_mark_eV": -11.2, "upper_mark_eV": -11.0}, "Zr 4d": {"electrons_per_atom": 1.7, "centre_eV": -2.81, "lower_mark_eV": -4.9, "upper_mark_eV": -0.1}, "O 2p": {"electrons_per_atom": 5.0, "centre_eV": -0.21, "lower_mark_eV": -1.0, "upper_mark_eV": 0.0}, "F 2p": {"electrons_per_atom": 5.7, "centre_eV": -3.0, "lower_mark_eV": -4.3, "upper_mark_eV": -2.0}}, "shares_within_0.3_eV_of_the_valence_band_top_percent": {"O 2p": 78, "F 2p": 8, "Zr 4d": 8, "the rest": 6}, "shares_within_0.3_eV_of_the_conduction_band_bottom_percent": {"Zr 4d": 75, "F 2p": 11, "the rest": 15}, "shares_of_the_highest_filled_state_percent": {"O 2p": 79, "Zr 4d": 10, "F 2p": 6, "the rest": 6}, "shares_of_the_lowest_empty_state_percent": {"Zr 4d": 1, "the rest": 99}}, "ground_state": {"method": "r²SCAN", "program": "our DFT code", "energy_above_hull_meV_per_atom": 0, "magnetic_order": "none"}, "notes_on_the_results": {"notes": ["The highest energy at which K 3p holds most of the states is −11.00 eV, and the next band begins 5.00 eV above that."]}, "run_times": {"this_property": ["Our DFT code, r²SCAN single point with density of states (10 atoms, 6×6×6 k-mesh, 12×12×12 k-mesh for the density of states): 43 s on 16 vCPUs (Intel Xeon)."]}}